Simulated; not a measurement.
{"film": "amorphous In–Ga–Zn oxide (In:Ga:Zn = 2:1:2)", "defect": "one added F", "series": "Added F atoms in amorphous In–Ga–Zn oxide (In:Ga:Zn = 2:1:2), from site to site", "method": "Plane-wave PAW DFT in our DFT code, at the one k-point (¼, ¼, ¼) and at the film's own fixed lattice. r²SCAN found the structures, with the middle of a smooth cutoff at 330 eV in the searches and then at 540 eV. HSE06, DD-PBE0 and HISS are single points at those structures, at 510 eV. DD-PBE0 has 1/ε∞ = 0.265 of exact exchange, by the film's calculated ε∞, and HISS is a double range-separated hybrid. An even number of electrons was relaxed without spin, and then tested for a lower magnetic state in r²SCAN, but not in the hybrids. \"HSE06, relaxed\" is no single point, but has each structure converged again in HSE06. At each charge DFT relaxed starting structures about the site. Where a first round of those gave a form of the wanted sort, with an even number of electrons, a learned potential proposed more. The lowest form of that sort was taken, which needn't be the lowest in the cell. Where hops were searched, it then settled, step by step, into any lower minimum that it reaches with its charge kept, either over less than 0.2 eV or, if that minimum is no hop away, by a way no higher than its lowest hop. The film wasn't annealed about it. Only the ion F⁻ was searched, between the film's atoms or in the place of an O that it pushes out. The first starts lay within about 3.5 Å of the chosen O, and were followed wherever they relaxed to. A hop moves the defect by over 1.5 Å, or changes which anions are bonded to each other. It keeps its charge all the way, and in r²SCAN has a barrier back of at least 0.15 eV. Ways on which the charge leaves for a band weren't aimed at, and don't count. A move of under 2.5 Å counts only if the ion both loses a metal and gains one. Changing places with an O was hardly searched. A hop may only cross the void that it's in, and leaving that can take several times as much, so the lowest doesn't show how mobile it is. A hop's barrier is r²SCAN's highest saddle over the start, with no zero-point energy or correction for images. Where it has several, those within 0.1 eV of that one were tested too, and some lower ones, as where its prefactor is large. Its rate adds the waiting time over any of them that lengthens the wait by a quarter or more in some method. An untested one may still be the slowest. A rate is along that one way, and counts no time in any minimum but the start. A hop's end may fall further. A single hop may be undone, so these aren't the activation energies of diffusion. Climbing-image nudged elastic bands (NEBs) ran towards the likeliest neighbouring minima. A saddle was sought at each hump, and any that converged was relaxed down both sides, until saddles, or NEBs with no hump, joined the two ends, or a few rounds had run. The lowest hops found are given, with each sort of end in turn. Rates are from harmonic transition-state theory with quantum modes and no thermal expansion, times Skodje and Truhlar's tunnelling factor for a parabolic barrier. A prefactor is one saddle's rate divided by exp(−barrier/kT), so it includes the zero-point energy, which the barrier leaves out. Every method's rate has r²SCAN's prefactor, in which any other mode within 15 cm⁻¹ of zero counts as 15. The modes are the whole cell's, at the lower cutoff. Structures and charges are r²SCAN's. A way that was still unjoined after a few rounds of NEBs was dropped, unless those put it under every joined hop, in which case more were run. In, Ga and Zn count as bonded to O, F or N within 2.65, 2.35 and 2.5 Å, and to Cl within 0.35 more. Two anions are bonded within 2.1 Å, or 2.3 with Cl. A metal's count of O leaves out an added O₂. Its bond to O is broken or made if it passes that length by 0.15 Å on both sides.", "film's_making": "The film is modelled by 7 cubic, periodic and stoichiometric cells of 161 atoms, with no surface and no hydrogen of their own. A learned potential cooled each from a melt, at 10 K/ps from 1,900 to 700 K, at no pressure. 1 more of this film's cells was dropped for beginning to crystallise. r²SCAN relaxed the cells to zero pressure, though a cube keeps a shear stress of about 1 GPa, and aged them: it put a vacancy (neutral, and +2) or a proton at each O, or a hydride beside each metal atom, relaxed, undid that and relaxed again, and kept any form that was over 0.04 eV lower with no O–O or metal–metal bond. A wider search can still find lower ones. A sputtered or ALD film isn't made so, and its structure may differ.", "known_errors": "At 14 sites of seven such defects in two compositions, r²SCAN's search was repeated with about twice the starts and paths. Two, of F and Cl in an O's place, found lower starts and hadn't ended. Of the others' 14 lowest barriers, eight stayed within 0.05 eV, and six fell, by 3 to 23%, so a lower hop is often missed. Converged again in cells four times as large, in r²SCAN at the lower cutoff, 13 barriers moved by 0.06 eV (root mean square; 4% of their mean), and one of them by about 20%. Another, which moves 26 atoms, didn't converge there. At the same structures, 94 r²SCAN barriers, none of them O₂'s, differed in VASP by 0.05 eV (root mean square; 4% of their mean), and the oxide ion's by 9%. Against the RPA at the same structures, 131 barriers of F, Cl, N₂ and the oxide ion differed by 8% in r²SCAN, 4% in HSE06, 5% in DD-PBE0 and 14% in HISS (root mean squares, over their mean of 1.3 eV). These defects' prefactors weren't tested, and nor was the harmonic approximation.", "lab_check": "We know of no measured barrier or rate that is surely this defect's, so these values are unchecked.", "cell": {"atoms": "In28 Ga14 Zn28 O91", "side_Å": 12.62, "film's_density_g/cm³": 6.03}, "site": "cell 3, site 140, an O that was chosen at random, apart from its cell's others", "charges": [{"charge": "−1", "start": {"it_is": "a fluoride ion", "its_anions": [{"atom": "F", "its_metals_(and_how_many_O_each_has)": "Ga at 1.95 Å (4 O), Zn at 1.95 Å (3 O), Zn at 2.25 Å (4 O)", "Bader_charge_e": -0.79}]}, "search": "21 relaxations at neighbouring places, 35 NEBs and 36 saddles, some of which may be the same", "hops": [{"hop": "F moves to another place", "its_move_Å": 2.42, "its_metals": {"kept": "GaZn", "lost": "Zn", "gained": "Zn"}, "saddles_on_the_way": 1, "film's_change": {"furthest_move": "F by 2.42 Å", "move_over_0.5_Å": "1 F, 6 O, 2 Zn and 1 In", "bonds_broken": "3 In–O and 3 Zn–O", "bonds_made": "1 In–O and 5 Zn–O"}, "saddle": {"its_unstable_mode_moves_most": "F", "its_anions": [{"atom": "F", "its_metals_(and_how_many_O_each_has)": "Zn at 2.00 Å (4 O), Ga at 2.02 Å (4 O)", "Bader_charge_e": -0.81}], "atoms_within_3.5_Å_of_the_moving_F_xyz": "F 0.00 0.00 0.00; Zn 0.43 0.89 -1.74; Ga 0.55 1.50 1.23; O 1.02 -0.05 2.12; O -0.57 -0.99 -2.16; Zn 2.07 -1.26 0.87; O 1.15 2.29 -0.37; O -1.19 1.77 1.77; In -0.05 -2.65 -0.83; O -1.95 -2.33 -0.04; Zn -0.18 -1.67 2.54; O 0.71 -2.78 1.26; O 2.09 -2.19 -0.87; Zn -2.53 -1.17 -1.58; O -0.95 2.38 -2.09; O 2.04 0.45 -2.75", "imaginary_wavenumber_cm⁻¹": 79}, "end": {"it_is": "a fluoride ion", "its_anions": [{"atom": "F", "its_metals_(and_how_many_O_each_has)": "Ga at 2.02 Å (4 O), Zn at 2.16 Å (4 O), Zn at 2.31 Å (4 O)", "Bader_charge_e": -0.81}]}, "end_over_the_start_eV": {"r²SCAN": 0.28, "HSE06": 0.08, "DD-PBE0": 0.06, "HISS": -0.07, "HSE06, relaxed": 0.09}, "barrier_eV": {"r²SCAN": 0.68, "HSE06": 0.45, "DD-PBE0": 0.42, "HISS": 0.2, "HSE06, relaxed": 0.47}, "barrier's_range_across_methods": {"eV": 0.49, "percent_of_their_mean": 109}, "zero-point_change_eV": 0.07, "rates": {"100 °C": {"prefactor_THz": 0.099, "log10_of_the_rate_per_second": {"r²SCAN": 1.8, "HSE06": 4.9, "DD-PBE0": 5.3, "HISS": 8.4, "HSE06, relaxed": 4.6}, "range_in_decades": 6.6}, "250 °C": {"prefactor_THz": 0.14, "log10_of_the_rate_per_second": {"r²SCAN": 4.6, "HSE06": 6.8, "DD-PBE0": 7.1, "HISS": 9.3, "HSE06, relaxed": 6.6}, "range_in_decades": 4.7}, "400 °C": {"prefactor_THz": 0.17, "log10_of_the_rate_per_second": {"r²SCAN": 6.1, "HSE06": 7.8, "DD-PBE0": 8.0, "HISS": 9.8, "HSE06, relaxed": 7.7}, "range_in_decades": 3.6}}}, {"hop": "F moves to another place", "its_move_Å": 3.18, "its_metals": {"kept": "none", "lost": "GaZn2", "gained": "In2Zn"}, "saddles_on_the_way": 1, "film's_change": {"furthest_move": "F by 3.18 Å", "move_over_0.5_Å": "1 F and 3 O", "bonds_broken": "2 In–O and 1 Zn–O", "bonds_made": "1 In–O, 1 Ga–O and 1 Zn–O"}, "saddle": {"its_unstable_mode_moves_most": "F", "its_anions": [{"atom": "F", "its_metals_(and_how_many_O_each_has)": "Ga at 2.06 Å (4 O), In at 2.23 Å (6 O), In at 2.39 Å (5 O)", "Bader_charge_e": -0.81}], "atoms_within_3.5_Å_of_the_moving_F_xyz": "F 0.00 0.00 0.00; Ga -1.90 0.48 -0.64; In -0.40 -1.26 1.80; In 2.29 -0.70 0.05; O -1.46 1.88 0.54; O 0.80 -2.34 0.25; O 1.66 0.02 -1.85; Zn 0.08 1.82 1.74; O -2.32 -1.06 0.34; O 1.03 0.18 2.38; O -1.22 1.07 -2.26; Zn 0.69 1.64 -2.30; Zn -0.26 -2.89 -1.22; O 1.37 2.90 -1.02; O -1.86 -0.02 2.87", "imaginary_wavenumber_cm⁻¹": 80}, "end": {"it_is": "a fluoride ion", "its_anions": [{"atom": "F", "its_metals_(and_how_many_O_each_has)": "Zn at 2.08 Å (4 O), In at 2.16 Å (5 O), In at 2.29 Å (6 O)", "Bader_charge_e": -0.8}]}, "end_over_the_start_eV": {"r²SCAN": 0.57, "HSE06": 0.55, "DD-PBE0": 0.54, "HISS": 0.49, "HSE06, relaxed": 0.56}, "barrier_eV": {"r²SCAN": 0.95, "HSE06": 1.0, "DD-PBE0": 1.0, "HISS": 1.03, "HSE06, relaxed": 1.01}, "barrier's_range_across_methods": {"eV": 0.08, "percent_of_their_mean": 8}, "zero-point_change_eV": 0.0, "rates": {"100 °C": {"prefactor_THz": 3.3, "log10_of_the_rate_per_second": {"r²SCAN": -0.3, "HSE06": -0.9, "DD-PBE0": -0.9, "HISS": -1.3, "HSE06, relaxed": -1.1}, "range_in_decades": 1.1}, "250 °C": {"prefactor_THz": 3.5, "log10_of_the_rate_per_second": {"r²SCAN": 3.4, "HSE06": 3.0, "DD-PBE0": 2.9, "HISS": 2.7, "HSE06, relaxed": 2.9}, "range_in_decades": 0.8}, "400 °C": {"prefactor_THz": 3.6, "log10_of_the_rate_per_second": {"r²SCAN": 5.5, "HSE06": 5.1, "DD-PBE0": 5.1, "HISS": 4.9, "HSE06, relaxed": 5.0}, "range_in_decades": 0.6}}}], "barriers_of_the_other_hops_that_were_found,_in_r²SCAN_at_the_lower_cutoff_eV": [1.18, 1.39, 2.44]}], "note_on_the_runs": "A run of rough relaxations has up to four, with the time of all and the steps of the longest.", "run_times": ["rough r²SCAN relaxations of a search, in our DFT code, 6 runs (162 atoms): 195 to 1,813 s each on 4 vCPUs (AMD EPYC, Intel Xeon).", "rough r²SCAN bands, with their saddles and descents, in our DFT code, 35 runs (162 atoms): 253 to 5,261 s each on 4 vCPUs (AMD EPYC, Intel Xeon).", "r²SCAN saddle search and single point, in our DFT code, 2 runs (162 atoms): 335 to 484 s each on 8 vCPUs (Intel Xeon).", "single points in HSE06, DD-PBE0, HISS, with the search for lower states, in our DFT code, 4 runs (162 atoms): 39 to 46 s each on one H100.", "HSE06 saddle search and single point, in our DFT code, 2 runs (162 atoms): 32 to 33 s each on one H100.", "r²SCAN relaxation and single point, in our DFT code, 2 runs (162 atoms): 202 to 414 s each on 8 vCPUs (Intel Xeon).", "HSE06 relaxation and single point, in our DFT code, 2 runs (162 atoms): 26 to 30 s each on one H100.", "the whole cell's rough r²SCAN force constants, by finite differences, in our DFT code, 3 runs (162 atoms): 200 to 225 s each on one H100."]}